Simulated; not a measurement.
{"series": "Paramagnetic defects on a site of Al in wurtzite AlN, at the charge +2", "what_changes": "what is there (a small v is a vacancy)", "about": "These values are gathered from the members' own records, and the series may have further members that aren't given here. A pair of members is compared in the methods that have both. The methods disagree on it if two put it in opposite orders, each by more than any stated margin, and it's otherwise too close to tell if one is within that margin. Signs are counted likewise. A percentage is null where the mean size is within the margin. Agreement between methods doesn't show that they're right.", "quantities": [{"quantity": "the principal hyperfine coupling of ²⁷Al, for the shell and along the axis where it's largest in HSE06, in MHz", "methods_and_checks": ["These are calculated by DFT in VASP, in HSE06, a dielectric-dependent PBE0, r²SCAN and PBEsol, all at HSE06's static structure, with no spin–orbit coupling. Even in the hybrids, a small isotropic part can be off by tens of per cent or more for that reason, as each record's tests on radicals show. Each cell has one k-point. For the same spin density a coupling goes as 1/S. Against measured couplings, HSE06's median error in size was 7% for nuclei other than transition-metal guests' own, which passed our check, and 39% for those, which missed it: d³ and d⁵ ions were too small, and the d⁷ and d⁸ ions of Co, Ni and Cu too large."], "members": [{"member": "Au_Al, S = 1", "HSE06": -6.88, "DD-PBE0": -6.7, "r²SCAN": -5.52, "PBEsol": -3.32}, {"member": "C_Al, S = 1/2", "HSE06": -30.5, "DD-PBE0": -30.4, "r²SCAN": -31.3, "PBEsol": -26.2}, {"member": "Cr_Al, S = 1/2", "note": "a core term was replaced from the other methods", "HSE06": 15.6, "DD-PBE0": 15.8, "r²SCAN": 17.9, "PBEsol": 18.4}, {"member": "Mn_Al, S = 1", "HSE06": 9.66, "DD-PBE0": 9.65, "r²SCAN": 9.99, "PBEsol": 10.3}, {"member": "Mo_Al, S = 1/2", "HSE06": 26.5, "DD-PBE0": 26.8, "r²SCAN": 28.8, "PBEsol": 31.1}, {"member": "Na_Al, S = 1", "note": "another state is close; has opposed spins", "HSE06": -15.5}, {"member": "Os_Al, S = 1/2", "note": "the PAW file's error in its metal's a is large", "HSE06": 25.6, "DD-PBE0": 26.0, "r²SCAN": 27.8, "PBEsol": 29.4}, {"member": "Pd_Al, S = 1/2", "note": "its own record has a further note. The energy changes little in HSE06 as the spin is shared otherwise among its atoms, so a real centre may share it otherwise, or show an average.", "HSE06": 11.9, "DD-PBE0": 12.2, "r²SCAN": 13.8, "PBEsol": 15.7}, {"member": "Pt_Al, S = 1/2", "note": "its own record has a further note; the PAW file's error in its metal's a is large. The energy changes little in HSE06 as the spin is shared otherwise among its atoms, so a real centre may share it otherwise, or show an average.", "HSE06": 19.9, "DD-PBE0": 20.4, "r²SCAN": 22.4, "PBEsol": 24.5}, {"member": "Re_Al, S = 1", "HSE06": 18.0, "DD-PBE0": 18.2, "r²SCAN": 19.4, "PBEsol": 20.7}, {"member": "Ru_Al, S = 1/2", "HSE06": 24.3, "DD-PBE0": 24.7, "r²SCAN": 27.5, "PBEsol": 28.6}, {"member": "Sr_Al, S = 3/2", "note": "another state is close", "HSE06": -9.36, "DD-PBE0": -9.31, "r²SCAN": -8.73, "PBEsol": -6.29}, {"member": "Tc_Al, S = 1", "HSE06": 14.8, "DD-PBE0": 15.0, "r²SCAN": 16.2, "PBEsol": 17.2}, {"member": "W_Al, S = 1/2", "note": "the PAW file's error in its metal's a is large", "HSE06": 43.9, "DD-PBE0": 44.4, "r²SCAN": 46.5, "PBEsol": 50.8}]}, {"quantity": "the principal hyperfine coupling of ¹⁴N, for the shell and along the axis where it's largest in HSE06, in MHz", "methods_and_checks": ["These are calculated by DFT in VASP, in HSE06, a dielectric-dependent PBE0, r²SCAN and PBEsol, all at HSE06's static structure, with no spin–orbit coupling. Even in the hybrids, a small isotropic part can be off by tens of per cent or more for that reason, as each record's tests on radicals show. Each cell has one k-point. For the same spin density a coupling goes as 1/S. Against measured couplings, HSE06's median error in size was 7% for nuclei other than transition-metal guests' own, which passed our check, and 39% for those, which missed it: d³ and d⁵ ions were too small, and the d⁷ and d⁸ ions of Co, Ni and Cu too large."], "members": [{"member": "Au_Al, S = 1", "HSE06": 22.6, "DD-PBE0": 22.3, "PBEsol": 16.2}, {"member": "C_Al, S = 1/2", "HSE06": 99.6, "DD-PBE0": 99.0, "r²SCAN": 122.0, "PBEsol": 83.4}, {"member": "Cr_Al, S = 1/2", "note": "a core term was replaced from the other methods", "HSE06": -8.01, "DD-PBE0": -7.82, "r²SCAN": -6.87, "PBEsol": -6.3}, {"member": "Mn_Al, S = 1", "HSE06": -8.79, "DD-PBE0": -8.42, "r²SCAN": -5.4, "PBEsol": -4.72}, {"member": "Mo_Al, S = 1/2", "HSE06": -5.64, "DD-PBE0": -5.66, "r²SCAN": -3.1, "PBEsol": -5.81}, {"member": "Na_Al, S = 1", "note": "another state is close; has opposed spins", "HSE06": 46.0}, {"member": "Os_Al, S = 1/2", "note": "the PAW file's error in its metal's a is large", "HSE06": 10.7, "DD-PBE0": 10.6, "r²SCAN": 13.9, "PBEsol": 9.66}, {"member": "Pd_Al, S = 1/2", "note": "its own record has a further note. The energy changes little in HSE06 as the spin is shared otherwise among its atoms, so a real centre may share it otherwise, or show an average.", "HSE06": 49.0, "DD-PBE0": 48.5, "r²SCAN": 52.0, "PBEsol": 35.5}, {"member": "Pt_Al, S = 1/2", "note": "its own record has a further note; the PAW file's error in its metal's a is large. The energy changes little in HSE06 as the spin is shared otherwise among its atoms, so a real centre may share it otherwise, or show an average.", "HSE06": 35.7, "DD-PBE0": 35.4, "r²SCAN": 40.0, "PBEsol": 27.2}, {"member": "Re_Al, S = 1", "HSE06": -5.14, "DD-PBE0": -5.13, "r²SCAN": -1.95, "PBEsol": -4.94}, {"member": "Ru_Al, S = 1/2", "HSE06": 12.3, "DD-PBE0": 12.1, "r²SCAN": 15.7, "PBEsol": 11.1}, {"member": "Sr_Al, S = 3/2", "note": "another state is close", "HSE06": 31.8, "DD-PBE0": 31.5, "r²SCAN": 36.9, "PBEsol": 23.0}, {"member": "Tc_Al, S = 1", "HSE06": -4.69, "DD-PBE0": -4.73, "r²SCAN": -1.68, "PBEsol": -4.62}, {"member": "W_Al, S = 1/2", "note": "the PAW file's error in its metal's a is large", "HSE06": -5.99, "DD-PBE0": -5.99, "r²SCAN": -2.96, "PBEsol": -6.04}]}]}